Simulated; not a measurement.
{"formula": "Fr2RuBr6", "space_group": "Fm-3m", "property": "relaxed structure and formation energy", "method": {"name": "r²SCAN+rVV10", "program": "dft", "known_error": "On compounds with a large volume per atom in our tests, it missed measured formation enthalpies by 0.06 eV per atom and volumes by 1.7% on average."}, "notes": ["A learned potential took the relaxation's first steps, and DFT finished it. No distortion of lower symmetry was looked for, except any that an order of spins or orbitals brings, so the crystal may be unstable against one.", "The hull is built from a list of measured and predicted phases of these elements, in the same method. Most of those were relaxed by a learned potential and then loosely by DFT, which in a few left the potential's cell as it was.", "The formation energy is relative to bcc Fr (a calculated form, as the solid has never been made), hcp Ru and solid Br₂.", "Our list of phases has no other structure of this formula, so none was compared.", "Nearly all the compounds of Fr from which the hull is built are copies of like elements' compounds, so a missing competing phase is likelier than usual.", "Francium has no stable isotope, so this crystal is radioactive.", "Without a U, the gap in r²SCAN+rVV10 of a compound with moments on an open d shell can be several times too narrow.", "The calculation leaves out spin–orbit coupling, which is strong on Ru, and can change or remove the moments, and with them the order and any gap.", "r²SCAN+rVV10 can choose the wrong magnetic order, or give one to a crystal that really has none."], "caution": "Some of these results are doubtful; see the notes after them.", "structure": {"cell": {"a": 10.703}, "sites": [["Fr", "8c", 0.25, 0.25, 0.25], ["Ru", "4a", 0, 0, 0], ["Br", "24e", 0.2337, 0, 0]], "relaxed_in": "r²SCAN+rVV10", "before_relaxation": {"source": "a guess, made by putting other elements into another crystal's structure, with its cell estimated from like compounds, by learned potentials and a fit to DFT's volumes", "space_group": "Fm-3m", "cell": {"a": 10.733}, "sites": [["Fr", "8c", 0.25, 0.25, 0.25], ["Ru", "4a", 0, 0, 0], ["Br", "24e", 0.2352, 0, 0]]}}, "values": {"formation_energy_eV_per_atom": -1.188, "energy_above_hull_meV_per_atom": 0, "band_gap_eV": 0.43, "gap_is_direct": false, "least_direct_gap_eV": 0.44, "density_g_per_cm3": 5.56, "volume_Å3_per_atom": 34.06, "magnetic_order": "ferromagnetic", "kind_of_order_is_decided_in_this_method": false, "net_moment_μB_per_formula_unit": 2.0, "dimensions_of_bonding": 3, "is_polar": false, "nearest_neighbours_Å": {"Ru–Br": 2.5, "Fr–Br": 3.79}, "neighbours": {"Fr": "12 Br at 3.79 Å [FrBr₁₂ cuboctahedron]", "Ru": "6 Br at 2.50 Å [RuBr₆ octahedron]", "Br": "1 Ru at 2.50 Å and 4 Fr at 3.79 Å"}, "lowest_mixture_of_other_formulas": [{"formula": "Fr3Ru2Br9", "space_group": "P6_3/mmc", "share_of_atoms": 0.778, "formation_energy_eV_per_atom": -1.145, "structure_is_by_analogy": true}, {"formula": "FrBr3", "space_group": "Pnma", "share_of_atoms": 0.222, "formation_energy_eV_per_atom": -1.066, "structure_is_by_analogy": true}], "energy_above_that_mixture_meV_per_atom": -60}, "notes_on_the_results": {"notes": ["Opposed spins lay about as low or lower in the rougher runs, and that order may not have been relaxed in the structure by which parallel spins then gained, so the kind of order isn't decided.", "The relaxed crystal is itself among the listed phases, one built by analogy with a form of Cs₂RuBr₆.", "The band gap is indirect, from a point near k = (0.62, 0.52, 0.05) to a point near k = (0.48, 0.19, 0.19). At their nearest, the two edges' k-points lie 0.23 Å⁻¹ apart. Both edges of the gap belong to the minority spin. The least direct gap within one spin lies at a point near k = (0.56, 0.28, 0.28). Here k is in the reciprocal axes of the conventional cell.", "Its bands and formation energy have no values with spin–orbit coupling, since the further runs for that didn't find the crystal's gap again, even without the coupling. In r²SCAN+rVV10 their gaps are 0.13 eV with it and none without it, on their own k-mesh."]}, "run_times": {"relaxation_and_ground_state": ["The learned potential PET-MAD, first guess at the structure, which DFT may not use (9 atoms): 17 s on 4 vCPUs (AMD EPYC).", "r²SCAN+rVV10 single point, 11 runs: from 12 s (9 atoms, 4×4×4 k-mesh, light settings) to 77 s (9 atoms, 5×5×5 k-mesh, spin-polarised) on 4 vCPUs (Intel Xeon), summing to 6.9 min.", "r²SCAN+rVV10 single point, 6 runs (spin-polarised): from 19 s (18 atoms, 32 k-points, light settings) to 81 s (18 atoms, 64 k-points) on 16 vCPUs, summing to 3.9 min.", "r²SCAN+rVV10 relaxation, 4 runs (spin-polarised): from 42 s (9 atoms, 5×5×5 k-mesh, 4 steps) to 1.9 min (18 atoms, 36 k-points, 6 steps) on 16 vCPUs, summing to 5.8 min.", "r²SCAN+rVV10 single point with band energies, 2 runs (9 atoms, 5×5×5 k-mesh, spin-polarised): 39 s (bands at 30 k-points) and 52 s (bands at 64 k-points) on 16 vCPUs (Intel Xeon).", "r²SCAN+rVV10 single point with band energies (9 atoms, 50 k-points, bands at 14 k-points, spin-polarised): 56 s on 4 vCPUs (Intel Xeon).", "r²SCAN+rVV10+SOC single point with band energies, 2 runs (9 atoms, 50 k-points): 2.2 min (bands at 14 k-points) and 3.2 min (with a search for the band edges over many further k-points) on 16 vCPUs (Intel Xeon).", "Together these used 5.0 vCPU-hours."]}}